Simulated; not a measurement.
{"formula": "K3LuIr2O9", "space_group": "P6_3/mmc", "property": "magnetic ground state among collinear orders", "method": {"name": "r²SCAN", "program": "dft", "known_error": "On insulators without a U in our tests, it told rightly whether a magnet has a net moment or is an antiferromagnet in 124 of 135, missed measured ordered moments by 0.4 μB on average, and gave an order to 9 of 22 that really have none. Its competing phases and elements may have used any of our builds. Put on one zero, their energies agreed within 0.13 meV per atom in nine of ten, but about one magnetic run in fifty ended in another state."}, "notes": ["The moments are spins alone, and a site's is that within a sphere whose radius is about 0.4 of its atom's shortest bond. That holds only a third to three quarters of a 4d or 5d ion's spin.", "A label such as O2 counts that element's sites, in the structure's order.", "The values with spin–orbit coupling rest on a further run, with no atom moved and the spins started along c. All the others leave it out.", "With spin–orbit coupling a gap in r²SCAN is usually too narrow, so it needn't be nearer the real one than the gap without.", "The magnetic orders were compared without spin–orbit coupling, which is strong on Ir, and can change which is lowest."], "caution": "Some of these results are doubtful; see the notes after them.", "values": {"magnetic_order": "antiferromagnetic", "kind_of_order_is_decided_in_this_method": false, "net_moment_μB_per_formula_unit": 0.0, "site_moments_μB": {"Ir": [0.93, -0.93], "O2": [0.26, -0.26]}, "with_spin_orbit": {"sizes_of_spin_moments_μB": {"Ir": 0.87, "O": {"from": 0.02, "to": 0.24}}}, "without_it_on_the_same_k_points": {"sizes_of_spin_moments_μB": {"Ir": 0.93, "O": {"from": 0.0, "to": 0.26}}}, "list_of_orders": [{"order": "the ground state's order (spins opposed in all of the Ir–Ir pairs at 2.75 Å and all at 5.59 Å)", "energy_meV_per_magnetic_atom": -205}, {"order": "spins opposed in all of the Ir–Ir pairs at 2.75 Å and 2/3 at 5.59 Å", "energy_meV_per_magnetic_atom": -185}, {"order": "spins opposed in all of the Ir–Ir pairs at 2.75 Å and 1/3 at 5.59 Å", "energy_meV_per_magnetic_atom": -158}, {"order": "spins opposed in none of the Ir–Ir pairs at 2.75 Å and all at 5.59 Å", "energy_meV_per_magnetic_atom": -112}, {"order": "parallel spins", "energy_meV_per_magnetic_atom": 0}]}, "structure": {"cell": {"a": 5.869, "c": 14.357}, "sites": [["K", "2b", 0, 0, 0.25], ["K", "4f", "1/3", "2/3", 0.104], ["Lu", "2a", 0, 0, 0], ["Ir", "4f", "1/3", "2/3", 0.6531], ["O", "6h", 0.5265, 0.053, 0.25], ["O", "12k", 0.1765, 0.353, 0.5848]], "relaxed_in": "r²SCAN", "starting_structure": "a guess, made by putting other elements into another crystal's structure, and relaxing or resizing it with learned potentials"}, "ground_state": {"method": "r²SCAN", "program": "dft", "energy_above_hull_meV_per_atom": 0}, "notes_on_the_results": {"notes": ["By their coarse meshes of k-points, the list's energies can be several meV off.", "The magnetic order is undecided, since the states that were compared may fill their orbitals differently. The values are for the one that ends lowest. Spins are opposed in all of the Ir–Ir pairs at 2.78 Å. The spins form alternating (001) layers, 2.8 to 4.4 Å apart.", "This is the lowest state found from 14 collinear starts. The list's distances and energies, per Ir, are from rougher runs with fewer k-points, on the structure relaxed from parallel spins. With the two compared states relaxed and with the full k-points, this state lies 224 meV per Ir below parallel spins. The list leaves out further states, from −107 up. In the list, the state at 0 is a metal.", "Parallel spins weren't found with it split alike, so the difference between the two isn't a coupling of spins alone.", "The ground state's band edges weren't searched for again with spin–orbit coupling, so its gap with that may be too wide.", "Without a U, the gap in r²SCAN of a compound with moments on an open d shell can be several times too narrow."]}}